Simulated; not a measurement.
{"step": "cyclo[CCH(O)CHCHCHCH]* → cyclo[CCCH(O)CHCHCH]* + H*", "face": "Ru(10-11)", "method": "r²SCAN+rVV10 single points in two plane-wave PAW programs, our DFT code and VASP 6.6.1 (at 600 eV, mostly on its GW or hard potentials, with real-space projectors and from a rough start in RPBE), on a saddle and the minima on its two sides, as rev-vdW-DF2 made them from a learned potential's path. They share the slab of 56 atoms, the k-mesh and the smearing. Both values are without spin, so that they can be compared. rev-vdW-DF2 found no moment at the saddle, though r²SCAN may have a lower, magnetic state. The minima needn't be the lowest states of the reactants and products, and a star marks what is adsorbed. This tests the programs, and says nothing of the functional's own error.", "bonded": {"before": "O to 2 Ru; C to 2 Ru (×2); C to 1 Ru (×3)", "top": "O to 2 Ru; C to 2 Ru (×2); H to 1 Ru; C to 1 Ru (×3)", "after": "O to 2 Ru; C to 2 Ru (×2); H to 2 Ru; C to 1 Ru (×3)"}, "top_above_the_minimum_before_it_eV": {"our DFT code": 0.504, "VASP": 0.499, "difference": "0.005 eV, 1.0% of their mean size"}, "top_above_the_minimum_after_it_eV": {"our DFT code": 0.492, "VASP": 0.49, "difference": "0.002 eV, 0.4% of their mean size"}, "run_times": ["r²SCAN+rVV10 single point on a slab in our DFT code, with a search for lower electronic states, 3 runs (68 atoms): 195 to 481 s each on 16 vCPUs (Intel Xeon)."]}